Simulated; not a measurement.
{"formula": "Rb3K2AuP2", "space_group": "R-3m", "property": "band gap", "method": {"name": "HSE06, without phonons or spin–orbit coupling, but for the values that name the coupling", "program": "dft", "known_error": "In our tests on 150 semiconductors to which it gave 1 to 4 eV, HSE06 missed the measured gap by 0.3 eV on average, and was up to about 1 eV too narrow in ionic ones."}, "notes": ["The change that spin–orbit coupling makes to the gap is from HSE06 made self-consistent with it.", "In our tests on 16 gaps under 4 eV, HSE06 with the coupling was 0.2 eV narrower than measured on average, and it can be 1 eV narrower in an ionic crystal.", "Coordinates of k are in the reciprocal axes of the conventional cell."], "structure": {"cell": {"a": 5.712, "c": 26.522}, "sites": [["Rb", "3a", 0, 0, 0], ["Rb", "6c", 0, 0, 0.1339], ["K", "6c", 0, 0, 0.2842], ["Au", "3b", 0, 0, 0.5], ["P", "6c", 0, 0, 0.4093]], "relaxed_in": "r²SCAN+rVV10", "starting_structure": "a guess, made by putting other elements into a known structure and scaling its cell"}, "values": {"band_gap_eV": 1.8, "gap_type": "indirect", "valence_top_at": "zone-boundary point k = (0, 0, 1.5)", "conduction_bottom_at": "Γ", "least_direct_gap_eV": 2.08, "least_direct_gap_at": "Γ", "band_gap_with_spin_orbit_eV": 1.74, "least_direct_gap_with_spin_orbit_eV": 2.04}, "ground_state": {"method": "r²SCAN+rVV10", "program": "dft", "energy_above_hull_meV_per_atom": 0, "band_gap_eV": 1.52, "band_gap_with_spin_orbit_eV": 1.46, "magnetic_order": "none"}, "run_times": {"this_property": ["HSE06 single point with band energies, 2 runs (8 atoms): 7 s (25 k-points, bands at 1 k-point) and 12 s (32 k-points, bands at 3 k-points) on 16 vCPUs (Intel Xeon).", "HSE06+SOC single point with band energies (8 atoms, 25 k-points, bands at 1 k-point): 64 s on 16 vCPUs (Intel Xeon).", "Together these used 22 vCPU-minutes."]}}